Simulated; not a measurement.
{"formula": "AgSb6Te10", "space_group": "R-3m", "property": "plasma frequency and Fermi velocity", "method": {"name": "r²SCAN+rVV10", "program": "The DFT code and BoltzTraP2 26.3.1", "known_error": "In our tests on 28 metals, its plasma frequencies missed the measured ones by 13% in the median and were mostly too high, most of all in the magnets Fe and FeSn, at 1.7 and 2.6 times the measured."}, "notes": ["BoltzTraP2 interpolated the bands from 840 irreducible k-points. The sums over the Fermi surface are at 300 K, without spin–orbit coupling. The plasma frequency is Drude's, unscreened. All electrons are taken to have one mean free path λ, which isn't calculated. Correlations that make electrons heavier are left out."], "structure": {"cell": {"a": 4.257, "c": 102.776}, "sites": [["Ag", "3a", 0, 0, 0], ["Sb", "6c", 0, 0, 0.2365], ["Sb", "6c", 0, 0, 0.299], ["Sb", "6c", 0, 0, 0.4689], ["Te", "6c", 0, 0, 0.0511], ["Te", "6c", 0, 0, 0.1162], ["Te", "6c", 0, 0, 0.1811], ["Te", "6c", 0, 0, 0.3491], ["Te", "6c", 0, 0, 0.4135]], "relaxed_in": "r²SCAN+rVV10", "starting_structure": "a guess, made by putting other elements into another crystal's structure, and relaxing or resizing it with learned potentials"}, "values": {"plasma_frequency_eV": 1.5, "rms_fermi_velocity_1e5_m_per_s": 2.97, "resistivity_times_mean_free_path_1e-16_ohm_m2": 72.4, "lowest_plasma_frequency_eV": 0.81, "highest_plasma_frequency_eV": 1.74, "resistivity_times_mean_free_path_along_best_axis_1e-16_ohm_m2": 54.5, "resistivity_times_mean_free_path_along_worst_axis_1e-16_ohm_m2": 209}, "ground_state": {"method": "r²SCAN+rVV10", "program": "dft", "energy_above_hull_meV_per_atom": 0, "magnetic_order": "none"}, "notes_on_the_results": {"notes": ["The plasma frequency is 1.74 eV in the ab plane and 0.81 along c, with a root mean square of 1.50. On their own k-mesh, these sums have 0.31 states per eV and atom at the Fermi level.", "The resistivity times λ is 54.5 × 10⁻¹⁶ Ω m² in the ab plane and 209 along c, with a harmonic mean of 72.4.", "The remaining notes are on the crystal's structure and ground state.", "The ground state's Fermi level lies about 0.3 eV below a gap of about 0.4 eV, with 1 hole between them for every 17 atoms."]}, "run_times": {"this_property": ["r²SCAN+rVV10 single point with band energies, 9 runs (17 atoms, 100 k-points): from 13 s (bands at 52 k-points) to 3.0 min (bands at 320 k-points) on 16 vCPUs, summing to 14 min.", "BoltzTraP2, band interpolation and Boltzmann transport, 5 runs (17 atoms): from 2 s (5 bands, 21 irreducible k-points) to 5 s (6 bands, 840 irreducible k-points) on 4 vCPUs (AMD EPYC), summing to 13 s.", "Together these used 3.7 vCPU-hours."]}}